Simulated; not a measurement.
{"series": "Paramagnetic pairs with Al on a site of In in bixbyite In₂O₃, at the charge +1", "what_changes": "its partner (a small v is a vacancy)", "about": "These values are gathered from the members' own records, and the series may have further members that aren't given here. A pair of members is compared in the methods that have both. The methods disagree on it if two put it in opposite orders, each by more than any stated margin, and it's otherwise too close to tell if one is within that margin. Signs are counted likewise. A percentage is null where the mean size is within the margin. Agreement between methods doesn't show that they're right.", "quantities": [{"quantity": "the principal hyperfine coupling of ¹¹⁵In, for the shell and along the axis where it's largest in HSE06, in MHz", "methods_and_checks": ["These are calculated by DFT in VASP, in HSE06, a dielectric-dependent PBE0, r²SCAN and PBEsol, all at HSE06's static structure, with no spin–orbit coupling. Even in the hybrids, a small isotropic part can be off by tens of per cent or more for that reason, as each record's tests on radicals show. Each cell has one k-point. For the same spin density a coupling goes as 1/S. Against measured couplings, HSE06's median error in size was 7% for nuclei other than transition-metal guests' own, which passed our check, and 39% for those, which missed it: d³ and d⁵ ions were too small, and the d⁷ and d⁸ ions of Co, Ni and Cu too large."], "members": [{"member": "Al_In, S = 1/2", "note": "on site 1 of In's 2 kinds (6 O at a mean 2.18 Å in the crystal) and site 2 of In's 2 kinds (6 O at a mean 2.19 Å in the crystal)", "HSE06": -257.0, "DD-PBE0": -250.0, "r²SCAN": -230.0, "PBEsol": -156.0}, {"member": "Ga_In, S = 1/2", "note": "on site 1 of In's 2 kinds (6 O at a mean 2.18 Å in the crystal) and site 2 of In's 2 kinds (6 O at a mean 2.19 Å in the crystal)", "HSE06": -108.0, "DD-PBE0": -107.0, "r²SCAN": -112.0, "PBEsol": -103.0}, {"member": "Mo_In, S = 1", "note": "on site 1 of In's 2 kinds (6 O at a mean 2.18 Å in the crystal) and site 2 of In's 2 kinds (6 O at a mean 2.19 Å in the crystal)", "HSE06": 119.0, "DD-PBE0": 121.0, "r²SCAN": 161.0, "PBEsol": 229.0}], "agreement": {"margin": 1.0, "all methods": {"on_each_member's_sign": {"agree": 3, "disagree": 0}, "on_each_pair's_order": {"agree": 3, "disagree": 0}}, "DD-PBE0 against HSE06": {"on_each_member's_sign": {"agree": 3, "disagree": 0}, "on_each_pair's_order": {"agree": 3, "disagree": 0}, "mean_difference": 3.33, "mean_absolute_difference_as_percent_of_the_mean_size": 2.1, "mean_absolute_difference_in_changes_between_members_as_percent_of_their_mean_size": 1.6}, "r²SCAN against HSE06": {"on_each_member's_sign": {"agree": 3, "disagree": 0}, "on_each_pair's_order": {"agree": 3, "disagree": 0}, "mean_difference": 21.7, "mean_absolute_difference_as_percent_of_the_mean_size": 15.1, "mean_absolute_difference_in_changes_between_members_as_percent_of_their_mean_size": 12.2}, "PBEsol against HSE06": {"on_each_member's_sign": {"agree": 3, "disagree": 0}, "on_each_pair's_order": {"agree": 3, "disagree": 0}, "mean_difference": 72.0, "mean_absolute_difference_as_percent_of_the_mean_size": 44.6, "mean_absolute_difference_in_changes_between_members_as_percent_of_their_mean_size": 27.9}}}, {"quantity": "the principal hyperfine coupling of ¹⁷O, for the shell and along the axis where it's largest in HSE06, in MHz", "methods_and_checks": ["These are calculated by DFT in VASP, in HSE06, a dielectric-dependent PBE0, r²SCAN and PBEsol, all at HSE06's static structure, with no spin–orbit coupling. Even in the hybrids, a small isotropic part can be off by tens of per cent or more for that reason, as each record's tests on radicals show. Each cell has one k-point. For the same spin density a coupling goes as 1/S. Against measured couplings, HSE06's median error in size was 7% for nuclei other than transition-metal guests' own, which passed our check, and 39% for those, which missed it: d³ and d⁵ ions were too small, and the d⁷ and d⁸ ions of Co, Ni and Cu too large."], "members": [{"member": "Al_In, S = 1/2", "note": "on site 1 of In's 2 kinds (6 O at a mean 2.18 Å in the crystal) and site 2 of In's 2 kinds (6 O at a mean 2.19 Å in the crystal)", "HSE06": -262.0, "DD-PBE0": -258.0, "r²SCAN": -282.0, "PBEsol": -190.0}, {"member": "Ga_In, S = 1/2", "note": "on site 1 of In's 2 kinds (6 O at a mean 2.18 Å in the crystal) and site 2 of In's 2 kinds (6 O at a mean 2.19 Å in the crystal)", "HSE06": -292.0, "DD-PBE0": -288.0, "r²SCAN": -308.0, "PBEsol": -197.0}, {"member": "Mo_In, S = 1", "note": "on site 1 of In's 2 kinds (6 O at a mean 2.18 Å in the crystal) and site 2 of In's 2 kinds (6 O at a mean 2.19 Å in the crystal)", "HSE06": 6.66, "DD-PBE0": 6.53, "r²SCAN": 3.85, "PBEsol": 3.76}], "agreement": {"margin": 1.0, "all methods": {"on_each_member's_sign": {"agree": 3, "disagree": 0}, "on_each_pair's_order": {"agree": 3, "disagree": 0}}, "DD-PBE0 against HSE06": {"on_each_member's_sign": {"agree": 3, "disagree": 0}, "on_each_pair's_order": {"agree": 3, "disagree": 0}, "mean_difference": 2.62, "mean_absolute_difference_as_percent_of_the_mean_size": 1.5, "mean_absolute_difference_in_changes_between_members_as_percent_of_their_mean_size": 1.4}, "r²SCAN against HSE06": {"on_each_member's_sign": {"agree": 3, "disagree": 0}, "on_each_pair's_order": {"agree": 3, "disagree": 0}, "mean_difference": -12.9, "mean_absolute_difference_as_percent_of_the_mean_size": 6.9, "mean_absolute_difference_in_changes_between_members_as_percent_of_their_mean_size": 5.8}, "PBEsol against HSE06": {"on_each_member's_sign": {"agree": 3, "disagree": 0}, "on_each_pair's_order": {"agree": 3, "disagree": 0}, "mean_difference": 54.7, "mean_absolute_difference_as_percent_of_the_mean_size": 30.3, "mean_absolute_difference_in_changes_between_members_as_percent_of_their_mean_size": 32.8}}}]}